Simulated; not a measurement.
{"formula": "Y3Pt2Sn4", "space_group": "C2/m", "property": "Bader charges", "method": {"name": "r²SCAN, with Bader's analysis of the density", "program": "our DFT code", "known_error": "In our tests on over 100 crystals, our DFT code's and VASP's mean charges of an element differed by 0.01 e in the median, and by about 0.3 e at most, in perchlorates, where our DFT code's match a calculation with all the electrons."}, "notes": ["Sites are numbered by element in the order of the structure's list, and are given only where an element's atoms differ by 0.05 e or more.", "A Bader charge is not an oxidation state: in a salt it's usually smaller, and in an alloy it also counts how the atoms share the space.", "Our own script averages the atoms' charges, and gives any maximum of the density on a bond between two like atoms of a non-metal or metalloid to those atoms.", "Electrons between the atoms, as in an electride, count as an atom's unless the density has a maximum there.", "The values leave out spin–orbit coupling."], "caution": "The crystal's structure or ground state is in some doubt; see the notes after the results.", "values": {"mean_charges_e": {"Y": 1.73, "Pt": -1.67, "Sn": -0.46}, "charges_of_unlike_sites_e": {"Y1": 1.64, "Y2": 1.77, "Sn1": -0.37, "Sn2": -0.55}, "mean_basin_volumes_Å3": {"Y": 16.8, "Pt": 29.3, "Sn": 27.9}}, "structure": {"cell": {"a": 11.276, "b": 4.589, "c": 8.905, "beta": 106.8}, "sites": [["Y", "2a", 0, 0, 0], ["Y", "4i", 0.3228, 0, 0.3559], ["Pt", "4i", 0.3789, 0, 0.6987], ["Sn", "4i", 0.0324, 0, 0.3595], ["Sn", "4i", 0.2942, 0, 0.9419]], "relaxed_in": "r²SCAN", "starting_structure": "a guess, made by putting other elements into a known structure and scaling its cell"}, "ground_state": {"method": "r²SCAN", "program": "our DFT code", "energy_above_hull_meV_per_atom": 153, "magnetic_order": "none"}, "notes_on_the_results": {"notes": ["The remaining notes are on the crystal's structure and ground state.", "Started from a learned potential's guess instead, DFT relaxes the crystal into another form, with space group C2/m and 23.73 Å³ per atom, which is 38 meV per atom lower, and which the energy above the hull doesn't count."]}, "run_times": {"this_property": ["Our DFT code, r²SCAN single point with Bader charges (9 atoms, 480 k-points): 13 s on 16 vCPUs (AMD EPYC)."]}}